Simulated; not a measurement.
{"material": "F-43m InAs(100) on I-43m Ca₄Al₆O₁₃(100)", "family": "junctions of semiconductors and insulators", "design": {"substrate": "Ca4Al6O13", "film": "InAs", "fit": 1}, "method": "One abrupt interface between two stoichiometric slabs in vacuum, at 0 K, with the film strained to the substrate. Indices are on the axes of each space group's standard setting. Each crystal was relaxed beforehand in r²SCAN+rVV10 in VASP. The learned potential PET-MAD ranked its faces and endings, and with D3 chose the arrangement, and but for magnetic metals and some other magnets set the film's thinning and inner displacements and each slab's far face, which DFT holds as they are. r²SCAN+rVV10 in our DFT code (PAW, 480 eV, dipole correction) relaxed up to 6 Å on each side of the interface, and the same atoms of each slab alone, for up to three pairs of endings. The values are those of the pair with the highest work of separation less the cost of its two cuts, which is the potential's less what the bare slabs gain in DFT. Band edges are those of the unstrained bulk crystals in HSE06, plus any spin–orbit shift from r²SCAN in VASP, lined up by the atoms' potentials in each slab's middle, and followed to the interface along any field there.", "check_against_measurements": {"summary": "The valence offsets were compared with published measurements on 103 pairs, whatever face was measured, and the conduction offsets on 40, many of them derived from measured gaps. They were 0.91 and 0.93 eV off (root mean square). Half of the valence offsets were within 0.38 eV, but 19 missed by over 1 eV, and the worst by 3.9 eV. Sorted afterwards, those with a face that is said to be made neutral by a partly filled plane, or with a warning of a field, did no better than predicting no change, and those with a gap of over 6 eV were about 1.2 eV off. The work and the dipole are unchecked. About a fifth of the library was added after this comparison: most of its magnets, ordered alloys and semimetals, every crystal of over 24 atoms, and those with Pr, Nd or a noble gas.", "properties": {"valence offset": {"bar": "missed, with a mean error in a change of 0.92 eV, against a bar of 0.35 and 1.76 for predicting no change", "least_change_taken_as_resolved": "0.95 eV"}, "conduction offset": {"bar": "missed, with a mean error in a change of 0.70 eV, against a bar of 0.35 and 1.42 for predicting no change", "least_change_taken_as_resolved": "0.95 eV"}}}, "known_limit": "Our DFT code often warns that a k-mesh, which is shifted off Γ, lacks the crystal's symmetry. For 107 bulk crystals with that warning, the HSE06 gaps were within 0.1 eV of VASP's. Its effect on the slabs is untested.", "warnings": ["Nothing tests how far the two crystals would react in time, or whether this interface could be grown. Other faces, endings or oxygen contents can give very different values."], "caution": "Some of these results are doubtful; see the notes after them.", "substrate": {"formula": "Ca4Al6O13", "space_group": "I-43m", "lattice_lengths_A": [8.784, 8.784, 8.784], "face": "(100)", "cells_in_the_ending": 1, "outer_planes_before_relaxing": "CaO, Al at 1.0 Å, CaO₃ at 1.9 Å, O₂ at 2.4 Å (the cut goes through a plane of Ca₂O₄, and leaves it partly filled, with CaO)", "on_the_relaxed_bare_face": "each element's outermost atom lies at a depth of 0.0 Å for O, 0.1 Å for Ca and 0.6 Å for Al", "hse06_gap_eV": 5.6, "r2scan_rvv10_gap_without_spin_orbit_coupling_eV": 4.43, "spin_orbit_coupling_included": false, "bare_ionisation_energy_eV": 6.26, "bare_electron_affinity_eV": 0.67}, "film": {"formula": "InAs", "space_group": "F-43m", "lattice_lengths_A": [6.088, 6.088, 6.088], "face": "(100)", "cells_in_the_ending": 2, "outer_planes_before_relaxing": "In, As₂ at 1.5 Å", "on_the_relaxed_bare_face": "each element's outermost atom lies at a depth of 0.0 Å for In and 0.1 Å for As", "note": "The lattice lengths are the unstrained crystal's, and the bare levels the strained film's.", "hse06_gap_eV": 0.29, "r2scan_rvv10_gap_without_spin_orbit_coupling_eV": 0.12, "spin_orbit_coupling_included": true, "bare_ionisation_energy_eV": 4.89, "bare_electron_affinity_eV": 4.6}, "fit": "4 cells of InAs(100) on 1 of Ca₄Al₆O₁₃(100), with [011] along [001], in 77.2 Å² and 179 atoms; the film is strained by +2.0% and +2.0% in the plane and −2.5% along its normal", "values": {"valence_offset_eV": 2.89, "conduction_offset_eV": -2.42, "work_of_separation_J_per_m2": 0.83, "shortest_distance_across_A": 2.16, "interface_dipole_eV": 1.52, "alignment": "straddling (type I), with the lower conduction edge in InAs and the higher valence edge in InAs"}, "standard_errors": {}, "definitions": {"valence_offset_eV": "The film's valence edge less the substrate's.", "conduction_offset_eV": "The film's conduction edge less the substrate's.", "work_of_separation_J_per_m2": "The energy to part the interface into two relaxed slabs, with the film still strained.", "shortest_distance_across_A": "The shortest distance between an atom of the substrate and one of the film.", "interface_dipole_eV": "How far joining raises the film's levels against the substrate's, from where a common vacuum level puts them."}, "search": ["the learned potential PET-MAD, with D3's dispersion, relaxed 32 placings of 2 pairs of endings, and has a work of separation of 0.89 J/m² for this one", "Ca₄Al₆O₁₃ ends, before relaxing and in one cell of its face, in CaO, Al at 1.0 Å, CaO₃ at 1.9 Å, O₂ at 2.4 Å (the cut goes through a plane of Ca₂O₄, and leaves it partly filled, with CaO)", "InAs(100) is made neutral by a partly filled outer plane, and ends, before relaxing and in 2 cells of its face, in In, As₂ at 1.5 Å"], "other_endings": ["in the same DFT with InAs ending in As, In₂ at 1.5 Å, which ranks 0.46 J/m² behind: valence offset +1.66 eV, conduction offset −3.64 eV, dipole +1.29 eV and work of separation 0.71 J/m², with a bare ionisation energy of 5.89 eV for InAs and In–O nearest across (its joined cell's furthest atom, of Ca, moved 0.82 Å; less sure, for a rearranged bare slab)"], "bonding": "shortest distance across 2.16 Å (In–O, the film's atom first); contacts within 1.17 times their covalent radii and 0.7 Å of both atoms' shortest: In–O 2.6 per nm² at 2.16–2.27 Å, As–Al 1.3 per nm² at 2.51 Å, As–Ca 3.9 per nm² at 2.86–3.17 Å, In–Ca 1.3 per nm² at 3.45 Å", "structure": {"cell_A": [[8.784, 0.0, 0.0], [0.0, 8.784, 0.0], [0.0, 0.0, 60.48]], "symbols": "O Ca Al Ca O O O O O Al Al Al Al O O O O O O O Ca Ca Al Al Ca Ca O O O O O O Al Al Al Al O O O O O O O Ca Ca Al Al Ca Ca O O O O O O Al Al Al Al O O O O O O O Ca Ca Al Al Ca Ca O O O O O O Al Al Al Al O O O O O O O Ca Ca Al Al Ca Ca O O O O O O Al Al Al Al O O O O O O Ca Al Ca O In As As In In As As In In As As In In As As In In As As In In As As In In As As In In As As In In As As In In As As In In As As In In As As In In As As In In As As In In As As In In As As In", "substrate_atoms": 115, "positions_from_the_learned_potential_A": [[0.8, 2.04, 7.56], [3.03, 1.89, 7.63], [0.29, 3.56, 8.13], [7.35, 1.17, 8.76], [4.99, 1.2, 8.65], [7.48, 3.46, 8.71], [1.29, 4.85, 8.56], [3.2, 3.09, 9.38], [5.71, 5.69, 9.21], [6.62, 4.37, 9.94], [4.61, 6.43, 10.23], [2.23, 4.42, 9.96], [4.48, 2.11, 10.07], [8.44, 0.33, 10.4], [3.15, 5.72, 10.73], [5.65, 3.17, 10.81], [3.62, 1.18, 11.29], [5.22, 7.58, 11.32], [1.28, 3.7, 11.26], [7.58, 5.14, 11.19], [7.53, 7.42, 11.42], [1.32, 1.42, 11.4], [0.0, 4.4, 12.22], [4.39, 8.78, 12.31], [2.99, 5.71, 13.08], [5.78, 3.04, 13.07], [0.77, 5.64, 13.19], [8.02, 3.18, 13.22], [3.18, 7.94, 13.26], [5.58, 0.81, 13.28], [7.55, 7.55, 13.66], [1.23, 1.23, 13.66], [2.2, 8.78, 14.45], [0.0, 2.2, 14.45], [6.59, 0.0, 14.45], [0.0, 6.59, 14.45], [4.39, 4.39, 14.45], [7.55, 1.23, 15.24], [1.23, 7.55, 15.24], [8.0, 5.62, 15.68], [0.79, 3.16, 15.68], [5.62, 8.0, 15.68], [3.16, 0.79, 15.68], [3.04, 3.04, 15.8], [5.74, 5.74, 15.8], [4.39, 0.0, 16.65], [0.0, 4.39, 16.65], [7.43, 1.35, 17.49], [1.35, 7.43, 17.49], [5.18, 1.23, 17.61], [3.6, 7.55, 17.61], [7.55, 3.6, 17.61], [1.23, 5.18, 17.61], [3.16, 3.16, 18.06], [5.62, 5.62, 18.06], [6.59, 4.39, 18.84], [4.39, 6.59, 18.84], [2.2, 4.39, 18.84], [4.39, 2.2, 18.84], [0.0, 0.0, 18.84], [3.16, 5.62, 19.63], [5.62, 3.16, 19.63], [3.6, 1.23, 20.07], [5.18, 7.55, 20.07], [1.23, 3.6, 20.07], [7.55, 5.18, 20.07], [7.43, 7.43, 20.19], [1.35, 1.35, 20.19], [0.0, 4.39, 21.04], [4.39, 0.0, 21.04], [3.04, 5.74, 21.89], [5.74, 3.04, 21.89], [0.79, 5.62, 22.01], [8.0, 3.16, 22.01], [3.16, 8.0, 22.01], [5.62, 0.79, 22.01], [7.55, 7.55, 22.45], [1.23, 1.23, 22.45], [2.2, 8.78, 23.24], [0.0, 2.2, 23.24], [6.59, 0.0, 23.24], [0.0, 6.59, 23.24], [4.39, 4.39, 23.24], [7.55, 1.23, 24.02], [1.23, 7.55, 24.02], [8.03, 5.69, 24.5], [0.81, 3.23, 24.42], [5.58, 7.91, 24.42], [3.16, 0.75, 24.47], [3.04, 2.99, 24.51], [5.81, 5.66, 24.66], [4.37, 8.69, 25.42], [0.03, 4.43, 25.42], [7.41, 1.46, 26.32], [1.19, 7.49, 26.25], [5.11, 1.15, 26.36], [3.55, 7.5, 26.48], [7.47, 3.73, 26.26], [1.16, 5.19, 26.54], [3.19, 3.33, 26.74], [5.69, 5.73, 27.03], [6.69, 4.41, 27.68], [4.2, 6.34, 27.55], [2.11, 4.33, 27.7], [4.32, 2.21, 27.5], [0.32, 0.39, 27.29], [3.14, 5.52, 28.64], [5.69, 3.08, 28.14], [3.67, 1.47, 28.93], [1.42, 3.49, 29.09], [7.71, 4.83, 28.99], [1.46, 1.15, 28.99], [8.61, 3.72, 29.91], [5.58, 2.04, 30.02], [7.97, 2.09, 30.17], [7.68, 4.44, 52.92], [7.69, 6.93, 52.82], [7.69, 1.94, 52.82], [5.49, 2.24, 51.26], [1.1, 2.23, 51.26], [1.1, 0.04, 49.76], [5.48, 0.04, 49.76], [7.68, 4.43, 48.29], [7.68, 0.04, 48.29], [7.68, 6.63, 46.81], [7.68, 2.24, 46.81], [1.1, 6.63, 45.32], [1.1, 2.24, 45.32], [1.1, 0.04, 43.84], [5.49, 0.04, 43.84], [7.68, 4.43, 42.35], [7.68, 0.04, 42.35], [7.68, 6.63, 40.87], [7.68, 2.24, 40.87], [1.1, 6.63, 39.39], [5.49, 6.63, 39.39], [1.1, 0.04, 37.9], [5.49, 0.04, 37.9], [7.68, 4.43, 36.42], [7.68, 0.04, 36.42], [7.65, 6.62, 34.93], [7.68, 2.25, 34.89], [5.41, 2.26, 33.46], [1.16, 2.29, 33.47], [1.6, 0.06, 31.95], [5.41, 8.75, 31.98], [7.9, 0.45, 31.58], [3.28, 0.04, 52.92], [3.3, 2.54, 52.82], [3.3, 6.33, 52.82], [1.1, 6.63, 51.26], [5.49, 6.62, 51.26], [5.49, 4.43, 49.76], [1.09, 4.43, 49.76], [3.29, 0.04, 48.29], [3.29, 4.43, 48.29], [3.29, 2.24, 46.81], [3.29, 6.63, 46.81], [5.49, 2.24, 45.32], [5.49, 6.63, 45.32], [5.49, 4.43, 43.84], [1.1, 4.43, 43.84], [3.29, 0.04, 42.35], [3.29, 4.43, 42.35], [3.29, 2.24, 40.87], [3.29, 6.63, 40.87], [5.49, 2.24, 39.39], [1.1, 2.24, 39.39], [5.49, 4.43, 37.9], [1.1, 4.43, 37.9], [3.29, 0.04, 36.42], [3.29, 4.43, 36.42], [3.29, 2.24, 34.99], [3.3, 6.61, 34.94], [1.09, 6.75, 33.5], [5.46, 6.53, 33.41], [5.48, 4.41, 31.75], [0.84, 4.54, 32.05], [3.04, 4.53, 30.68]], "relaxed_positions_A": [[0.8, 2.04, 7.56], [3.03, 1.89, 7.63], [0.29, 3.56, 8.13], [7.35, 1.17, 8.76], [4.99, 1.2, 8.65], [7.48, 3.46, 8.71], [1.29, 4.85, 8.56], [3.2, 3.09, 9.38], [5.71, 5.69, 9.21], [6.62, 4.37, 9.94], [4.61, 6.43, 10.23], [2.23, 4.42, 9.96], [4.48, 2.11, 10.07], [8.44, 0.33, 10.4], [3.15, 5.72, 10.73], [5.65, 3.17, 10.81], [3.62, 1.18, 11.29], [5.22, 7.58, 11.32], [1.28, 3.7, 11.26], [7.58, 5.14, 11.19], [7.53, 7.42, 11.42], [1.32, 1.42, 11.4], [0.0, 4.4, 12.22], [4.39, 8.78, 12.31], [2.99, 5.71, 13.08], [5.78, 3.04, 13.07], [0.77, 5.64, 13.19], [8.02, 3.18, 13.22], [3.18, 7.94, 13.26], [5.58, 0.81, 13.28], [7.55, 7.55, 13.66], [1.23, 1.23, 13.66], [2.2, 8.78, 14.45], [0.0, 2.2, 14.45], [6.59, 0.0, 14.45], [0.0, 6.59, 14.45], [4.39, 4.39, 14.45], [7.55, 1.23, 15.24], [1.23, 7.55, 15.24], [8.0, 5.62, 15.68], [0.79, 3.16, 15.68], [5.62, 8.0, 15.68], [3.16, 0.79, 15.68], [3.04, 3.04, 15.8], [5.74, 5.74, 15.8], [4.39, 0.0, 16.65], [0.0, 4.39, 16.65], [7.43, 1.35, 17.49], [1.35, 7.43, 17.49], [5.18, 1.23, 17.61], [3.6, 7.55, 17.61], [7.55, 3.6, 17.61], [1.23, 5.18, 17.61], [3.16, 3.16, 18.06], [5.62, 5.62, 18.06], [6.59, 4.39, 18.84], [4.39, 6.59, 18.84], [2.2, 4.39, 18.84], [4.39, 2.2, 18.84], [0.0, 0.0, 18.84], [3.16, 5.62, 19.63], [5.62, 3.16, 19.63], [3.6, 1.23, 20.07], [5.18, 7.55, 20.07], [1.23, 3.6, 20.07], [7.55, 5.18, 20.07], [7.43, 7.43, 20.19], [1.35, 1.35, 20.19], [0.0, 4.39, 21.04], [4.39, 0.0, 21.04], [3.04, 5.74, 21.89], [5.74, 3.04, 21.89], [0.79, 5.62, 22.01], [8.0, 3.16, 22.01], [3.16, 8.0, 22.01], [5.62, 0.79, 22.01], [7.55, 7.55, 22.45], [1.23, 1.23, 22.45], [2.2, 8.78, 23.24], [0.0, 2.2, 23.24], [6.59, 0.0, 23.24], [0.0, 6.59, 23.24], [4.39, 4.39, 23.24], [7.55, 1.23, 24.02], [1.23, 7.55, 24.02], [8.03, 5.69, 24.5], [0.8, 3.22, 24.42], [5.59, 7.92, 24.43], [3.16, 0.75, 24.48], [3.03, 2.99, 24.51], [5.81, 5.67, 24.65], [4.37, 8.7, 25.42], [0.03, 4.43, 25.43], [7.42, 1.45, 26.32], [1.19, 7.5, 26.25], [5.12, 1.15, 26.37], [3.54, 7.5, 26.48], [7.48, 3.72, 26.27], [1.16, 5.19, 26.54], [3.18, 3.33, 26.74], [5.69, 5.74, 27.03], [6.69, 4.42, 27.68], [4.2, 6.33, 27.53], [2.1, 4.33, 27.7], [4.32, 2.22, 27.5], [0.34, 0.41, 27.28], [3.15, 5.51, 28.63], [5.67, 3.11, 28.15], [3.68, 1.48, 28.93], [1.42, 3.48, 29.09], [7.71, 4.83, 29.0], [1.46, 1.15, 28.98], [8.61, 3.71, 29.9], [5.59, 2.03, 30.02], [7.97, 2.07, 30.17], [7.67, 4.43, 52.96], [7.68, 6.92, 52.86], [7.68, 1.93, 52.86], [5.49, 2.23, 51.29], [1.09, 2.22, 51.29], [1.1, 0.03, 49.8], [5.48, 0.03, 49.8], [7.68, 4.42, 48.33], [7.68, 0.03, 48.33], [7.68, 6.62, 46.84], [7.68, 2.23, 46.84], [1.09, 6.62, 45.36], [1.09, 2.23, 45.36], [1.09, 0.03, 43.87], [5.48, 0.03, 43.87], [7.68, 4.42, 42.39], [7.68, 0.03, 42.39], [7.68, 6.62, 40.9], [7.68, 2.23, 40.9], [1.09, 6.62, 39.42], [5.48, 6.62, 39.42], [1.09, 0.03, 37.93], [5.48, 0.03, 37.93], [7.68, 4.42, 36.45], [7.68, 0.03, 36.45], [7.65, 6.61, 34.95], [7.68, 2.24, 34.92], [5.42, 2.27, 33.45], [1.17, 2.26, 33.47], [1.59, 0.04, 31.94], [5.39, 8.74, 31.97], [7.9, 0.41, 31.54], [3.28, 0.04, 52.96], [3.29, 2.53, 52.86], [3.29, 6.32, 52.86], [1.1, 6.62, 51.29], [5.48, 6.62, 51.29], [5.49, 4.42, 49.8], [1.09, 4.42, 49.8], [3.29, 0.03, 48.33], [3.29, 4.42, 48.33], [3.29, 2.23, 46.84], [3.29, 6.62, 46.84], [5.48, 2.23, 45.36], [5.48, 6.62, 45.36], [5.48, 4.42, 43.87], [1.09, 4.42, 43.87], [3.29, 0.03, 42.39], [3.29, 4.42, 42.39], [3.29, 2.23, 40.9], [3.29, 6.62, 40.9], [5.48, 2.23, 39.42], [1.09, 2.23, 39.42], [5.48, 4.42, 37.93], [1.09, 4.42, 37.93], [3.29, 0.03, 36.45], [3.29, 4.42, 36.45], [3.3, 2.23, 35.01], [3.29, 6.6, 34.97], [1.09, 6.73, 33.51], [5.46, 6.52, 33.43], [5.5, 4.41, 31.75], [0.84, 4.51, 32.05], [3.05, 4.52, 30.67]], "largest_force_eV_per_A": 0.033}, "notes_on_the_results": {"warnings": ["Ca₄Al₆O₁₃'s bare levels, and so the dipole, are those of its partly filled plane, and may be far from a real surface's. So may the line-up, where the crystals hardly bond.", "InAs's bare levels, and so the dipole, are those of its partly filled plane, and may be far from a real surface's. So may the line-up, where the crystals hardly bond.", "r²SCAN all but closes InAs's gap, so its edges are less sure.", "The joined cell has rearranged, moving an atom of O in Ca₄Al₆O₁₃ by 1.3 Å, and another search could end elsewhere.", "Alone, the slab of Ca₄Al₆O₁₃ has rearranged, moving an atom of Ca by 1.4 Å, much as in the joined cell. Its bare levels are that slab's, and the work is measured against it.", "Alone, the slab of InAs has rearranged, moving an atom of In by 1.2 Å, much as in the joined cell. Its bare levels are that slab's, and the work is measured against it."]}, "run_times": ["structure search with the learned potential PET-MAD and D3 (179 atoms): 614 s on 16 vCPUs (Intel Xeon).", "r²SCAN+rVV10 potentials and edges of a bulk crystal in our DFT code, 2 runs (2 to 23 atoms): 4 to 21 s each on 16 vCPUs (AMD EPYC, Intel Xeon).", "HSE06 band edges of a bulk crystal in our DFT code, 2 runs (2 to 23 atoms): 6 to 90 s each on 16 vCPUs (AMD EPYC).", "r²SCAN+rVV10 relaxation of a slab in our DFT code, 5 runs (64 to 179 atoms): 70 to 472 s each on 16 vCPUs (AMD EPYC, Intel Xeon).", "r²SCAN+rVV10 single point of a slab in our DFT code, 2 runs (179 atoms): 328 to 467 s each on 60 vCPUs (AMD EPYC, Intel Xeon).", "r²SCAN+rVV10 single point of a slab in our DFT code, 3 runs (64 to 115 atoms): 102 to 236 s each on 16 vCPUs (Intel Xeon)."]}